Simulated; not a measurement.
{"material": "Fm-3m Th(100) on I4mm BaSrTi₂O₆(110) [perovskite (100)]", "family": "metals on semiconductors and insulators", "design": {"substrate": "BaSrTi2O6", "film": "Th", "fit": 1}, "method": "One abrupt interface between two stoichiometric slabs in vacuum, at 0 K, with the film strained to the substrate. Indices are on the axes of each space group's standard setting. Each crystal was relaxed beforehand in r²SCAN+rVV10 in VASP. The learned potential PET-MAD ranked its faces and endings, and with D3 chose the arrangement, and but for magnetic metals and some other magnets set the film's thinning and inner displacements and each slab's far face, which DFT holds as they are. r²SCAN+rVV10 in our DFT code (PAW, 480 eV, dipole correction) relaxed up to 6 Å on each side of the interface, and the same atoms of each slab alone, for up to three pairs of endings. The values are those of the pair with the highest work of separation less the cost of its two cuts, which is the potential's less what the bare slabs gain in DFT. Band edges are those of the unstrained bulk crystals in HSE06, plus any spin–orbit shift from r²SCAN in VASP, lined up by the atoms' potentials in each slab's middle, and followed to the interface along any field there.", "check_against_measurements": {"summary": "The barriers were compared with published measurements on 249 pairs, whatever face was measured and with a pair's two barriers related by its measured gap, and were 0.45 eV off for electrons and 0.53 for holes (root mean square), with the largest misses on wide gaps. Their differences between two substrates under one metal beat predicting none, though for electrons only narrowly without the gaps of over 5 eV, but those between two metals on one substrate didn't: they were 0.44 eV off against 0.38, though 70% of those measured at 0.2 eV or more had the right sign. The works were compared with those of 62 pairs, mostly from liquid drops on ceramics or glass and then raised by 28% (the median by which the solid metals' calculated surface energies exceed their liquids' measured surface tensions), and were 0.76 J/m² too high on average, most of all on nitrides, SiC and diamond, and their differences were worse than predicting none (1.04 against 0.54 J/m²). The dipole is unchecked. Where two metals' barriers were calculated to differ by 0.65 eV or more, the measured difference was typically a third of that, so a ranking of metals is the calculation's, and may not hold in real contacts. The 25 electron barriers that were calculated at 0.6 eV or less, with 1.5 eV or more for holes, were 0.5 eV too low on average. About a fifth of the library was added after this comparison: most of its magnets, ordered alloys and semimetals, every crystal of over 24 atoms, and those with Pr, Nd or a noble gas. Eleven electron barriers with those metals, seven of them Cr's, were then 0.77 eV off, or 0.43 without Cr on BN, which was 2.2 eV too low. Three more were stopped unfinished.", "properties": {"electron barrier": {"bar": "missed, with an error in a change of substrate of 0.63 eV, against a bar of 0.40 and 1.31 for predicting no change", "least_change_taken_as_resolved": "0.65 eV"}, "hole barrier": {"bar": "missed, with an error in a change of substrate of 0.80 eV, against a bar of 0.40 and 1.71 for predicting no change", "least_change_taken_as_resolved": "0.8 eV"}}, "failed": {"a barrier's change between two metals on one substrate": "an error of 0.44 eV, against a bar of 0.40 and 0.38 for predicting no change", "work of separation": "an error in a change of 1.04 J/m², against a bar of 0.45 and 0.54 for predicting no change"}}, "known_limit": "Against measurements of liquid metals on crystals with a gap, this method's works of separation did worse than predicting no change. They are those of ideal, clean faces, and can be many times the measured ones, above all on diamond, SiC and nitrides. Our DFT code often warns that a k-mesh, which is shifted off Γ, lacks the crystal's symmetry. For 107 bulk crystals with that warning, the HSE06 gaps were within 0.1 eV of VASP's. Its effect on the slabs is untested.", "warnings": ["BaSrTi₂O₆ is a small ordered cell, which stands for a crystal whose mixed atoms are usually disordered. Its gap and band edges may differ from a random one's by a few tenths of an eV.", "Nothing tests how far the two crystals would react in time, or whether this interface could be grown. Other faces, endings or oxygen contents can give very different values."], "caution": "Some of these results are doubtful; see the notes after them.", "substrate": {"formula": "BaSrTi2O6", "space_group": "I4mm", "lattice_lengths_A": [5.577, 5.577, 7.928], "face": "(110)", "cells_in_the_ending": 1, "outer_planes_before_relaxing": "Ti₂O₄, BaSrO₂ at 2.0 Å", "on_the_relaxed_bare_face": "each element's outermost atom lies at a depth of 0.0 Å for O, 0.1 Å for Ti, 1.8 Å for Sr and 1.9 Å for Ba", "hse06_gap_eV": 3.31, "r2scan_rvv10_gap_without_spin_orbit_coupling_eV": 2.23, "spin_orbit_coupling_included": true, "bare_ionisation_energy_eV": 7.31, "bare_electron_affinity_eV": 4.0}, "film": {"formula": "Th", "space_group": "Fm-3m", "lattice_lengths_A": [5.022, 5.022, 5.022], "face": "(100)", "cells_in_the_ending": 1, "outer_planes_before_relaxing": "Th, Th at 2.5 Å", "note": "The lattice lengths are the unstrained crystal's, and the bare levels the strained film's.", "bare_work_function_eV": 3.66}, "fit": "5 cells of Th(100) on 2 of BaSrTi₂O₆(110), with [031] along [1-10], in 62.5 Å² and 125 atoms; the film is strained by −0.1% and −0.7% in the plane and +1.3% along its normal", "values": {"electron_barrier_eV": 0.09, "hole_barrier_eV": 3.21, "work_of_separation_J_per_m2": 2.52, "shortest_distance_across_A": 2.48, "interface_dipole_eV": -0.44}, "standard_errors": {"electron_barrier_eV": 0.2, "hole_barrier_eV": 0.2, "interface_dipole_eV": 0.2}, "definitions": {"electron_barrier_eV": "The substrate's conduction edge less the Fermi level.", "hole_barrier_eV": "The Fermi level less the substrate's valence edge.", "work_of_separation_J_per_m2": "The energy to part the interface into two relaxed slabs, with the film still strained.", "shortest_distance_across_A": "The shortest distance between an atom of the substrate and one of the film.", "interface_dipole_eV": "How far joining raises the film's levels against the substrate's, from where a common vacuum level puts them.", "standard_errors": "Rough allowances for tied endings, a field in a slab, charge in r²SCAN's bands or a semimetal's gap on the k-mesh. They aren't statistical, and leave out the method's own error."}, "search": ["the learned potential PET-MAD, with D3's dispersion, relaxed 32 placings of 2 pairs of endings, and has a work of separation of 2.74 J/m² for this one", "BaSrTi₂O₆ ends, before relaxing and in one cell of its face, in Ti₂O₄, BaSrO₂ at 2.0 Å", "BaSrTi₂O₆'s indices are on its ordered cell's axes, and its (110) is the (100) face of its parent perovskite"], "other_endings": ["in the same DFT with BaSrTi₂O₆ ending in BaSrO₂, Ti₂O₄ at 2.0 Å, which ranks 1.38 J/m² behind: electron barrier 0.14 eV, hole barrier 3.17 eV, dipole +2.65 eV and work of separation 1.14 J/m², with a bare ionisation energy of 4.18 eV for BaSrTi₂O₆ and Th–O nearest across (its joined cell's furthest atom, of Th, moved 0.99 Å; less sure, for charge in r²SCAN's own bands)"], "bonding": "shortest distance across 2.48 Å (Th–O, the film's atom first); contacts within 1.17 times their covalent radii and 0.7 Å of both atoms' shortest: Th–O 25.6 per nm² at 2.48–2.60 Å", "structure": {"cell_A": [[5.563, 5.591, 0.0], [-5.62, 5.591, 0.0], [0.0, 0.0, 43.2]], "symbols": "Ba Sr O O O Ti Ti O O O Ba Sr O O O Ti Ti O O O Ba Sr O O O Ti Ti O O O Ba Sr O O O Ti Ti O O O Ba Sr O O O Ti Ti O O O Ba Sr O O O Ti Ti O O O Ba Sr O O O Ti Ti O O O Ba Sr O O O Ti Ti O O O Ba Sr O O O Ti Ti O O O Ba Sr O O O Ti Ti O O O Th Th Th Th Th Th Th Th Th Th Th Th Th Th Th Th Th Th Th Th Th Th Th Th Th", "substrate_atoms": 100, "positions_from_the_learned_potential_A": [[2.77, 2.82, 6.74], [-0.03, 5.6, 7.03], [-2.9, 5.63, 6.75], [-0.08, 8.46, 6.75], [1.34, 4.23, 8.69], [2.76, 5.6, 8.65], [-0.01, 2.8, 8.65], [4.12, 4.24, 8.68], [1.35, 1.45, 8.68], [-1.47, 7.03, 8.66], [-0.05, 5.61, 10.71], [2.78, 2.81, 10.7], [-0.11, 8.43, 10.68], [-2.87, 5.65, 10.68], [-1.49, 7.04, 12.63], [-0.01, 2.79, 12.64], [2.77, 5.59, 12.64], [1.33, 1.46, 12.64], [4.11, 4.25, 12.64], [1.32, 4.25, 12.64], [2.76, 2.82, 14.61], [-0.04, 5.6, 14.61], [-2.88, 5.64, 14.61], [-0.09, 8.44, 14.61], [1.32, 4.25, 16.58], [2.77, 5.59, 16.58], [-0.01, 2.79, 16.58], [4.11, 4.25, 16.58], [1.33, 1.46, 16.58], [-1.49, 7.04, 16.59], [-0.05, 5.62, 18.55], [2.77, 2.8, 18.55], [-0.1, 8.44, 18.55], [-2.87, 5.65, 18.55], [-1.47, 7.02, 20.56], [-0.05, 2.83, 20.48], [2.73, 5.63, 20.46], [1.35, 1.43, 20.56], [4.13, 4.23, 20.55], [1.33, 4.23, 20.56], [2.75, 2.83, 22.43], [-0.06, 5.64, 22.32], [-2.87, 5.63, 22.54], [-0.08, 8.43, 22.56], [1.32, 4.26, 24.64], [2.73, 5.63, 24.42], [-0.05, 2.83, 24.5], [4.15, 4.27, 24.63], [1.38, 1.44, 24.65], [-1.49, 7.02, 24.64], [-2.82, 2.82, 6.74], [0.0, 0.01, 7.03], [2.69, 5.63, 6.75], [-0.05, 2.87, 6.75], [1.31, 9.82, 8.69], [-2.83, 5.6, 8.65], [-0.04, 8.4, 8.65], [-1.47, 4.24, 8.68], [1.32, 7.04, 8.68], [4.12, 7.03, 8.66], [-0.02, 0.02, 10.71], [-2.81, 2.81, 10.7], [-0.08, 2.84, 10.68], [2.72, 5.65, 10.68], [-1.46, 1.45, 12.63], [-0.04, 8.39, 12.64], [-2.82, 5.59, 12.64], [1.3, 7.05, 12.64], [-1.48, 4.25, 12.64], [1.29, 9.84, 12.64], [-2.83, 2.82, 14.61], [5.56, 5.6, 14.61], [2.71, 5.64, 14.61], [-0.06, 2.85, 14.61], [1.29, 9.84, 16.58], [-2.82, 5.59, 16.58], [-0.04, 8.39, 16.58], [-1.48, 4.25, 16.58], [1.3, 7.05, 16.58], [-1.46, 1.45, 16.59], [5.54, 5.62, 18.55], [2.75, 8.39, 18.55], [-0.07, 2.84, 18.55], [2.72, 5.65, 18.55], [4.12, 7.03, 20.56], [-0.08, 8.42, 20.5], [-2.86, 5.62, 20.46], [1.32, 7.02, 20.56], [-1.46, 4.23, 20.56], [-4.25, 4.23, 20.56], [2.71, 8.43, 22.43], [5.51, 5.62, 22.32], [2.74, 5.63, 22.54], [-0.06, 2.82, 22.58], [-4.22, 4.23, 24.65], [-2.86, 5.63, 24.42], [-0.08, 8.42, 24.53], [-1.48, 4.22, 24.64], [1.31, 6.99, 24.61], [4.14, 6.99, 24.66], [-0.01, 8.46, 36.46], [1.12, 6.22, 34.12], [-0.0, 8.45, 31.73], [1.33, 5.81, 29.17], [-0.08, 8.39, 28.28], [3.35, 7.34, 36.46], [4.49, 5.1, 34.12], [3.36, 7.33, 31.73], [4.43, 5.49, 29.27], [2.72, 8.25, 26.27], [-1.11, 5.1, 36.46], [0.02, 2.86, 34.12], [-1.1, 5.09, 31.73], [-0.05, 2.9, 28.69], [-0.21, 5.61, 26.25], [2.25, 3.98, 36.46], [-2.24, 7.34, 34.12], [2.26, 3.98, 31.73], [-2.72, 7.15, 29.2], [2.74, 2.99, 26.26], [-4.47, 6.22, 36.46], [-3.34, 3.98, 34.12], [-4.46, 6.21, 31.73], [-3.01, 4.04, 29.25], [-5.5, 5.63, 26.26]], "relaxed_positions_A": [[2.77, 2.82, 6.74], [-0.03, 5.6, 7.03], [-2.9, 5.63, 6.75], [-0.08, 8.46, 6.75], [1.34, 4.23, 8.69], [2.76, 5.6, 8.65], [-0.01, 2.8, 8.65], [4.12, 4.24, 8.68], [1.35, 1.45, 8.68], [-1.47, 7.03, 8.66], [-0.05, 5.61, 10.71], [2.78, 2.81, 10.7], [-0.11, 8.43, 10.68], [-2.87, 5.65, 10.68], [-1.49, 7.04, 12.63], [-0.01, 2.79, 12.64], [2.77, 5.59, 12.64], [1.33, 1.46, 12.64], [4.11, 4.25, 12.64], [1.32, 4.25, 12.64], [2.76, 2.82, 14.61], [-0.04, 5.6, 14.61], [-2.88, 5.64, 14.61], [-0.09, 8.44, 14.61], [1.32, 4.25, 16.58], [2.77, 5.59, 16.58], [-0.01, 2.79, 16.58], [4.11, 4.25, 16.58], [1.33, 1.46, 16.58], [-1.49, 7.04, 16.59], [-0.05, 5.62, 18.55], [2.77, 2.8, 18.55], [-0.1, 8.44, 18.55], [-2.87, 5.65, 18.55], [-1.47, 7.02, 20.59], [-0.05, 2.83, 20.49], [2.73, 5.63, 20.48], [1.35, 1.44, 20.56], [4.13, 4.23, 20.56], [1.32, 4.24, 20.59], [2.74, 2.84, 22.44], [-0.07, 5.64, 22.31], [-2.9, 5.62, 22.58], [-0.08, 8.47, 22.6], [1.32, 4.24, 24.64], [2.73, 5.64, 24.46], [-0.07, 2.83, 24.48], [4.16, 4.29, 24.7], [1.32, 1.42, 24.69], [-1.49, 7.03, 24.64], [-2.82, 2.82, 6.74], [0.0, 0.01, 7.03], [2.69, 5.63, 6.75], [-0.05, 2.87, 6.75], [1.31, 9.82, 8.69], [-2.83, 5.6, 8.65], [-0.04, 8.4, 8.65], [-1.47, 4.24, 8.68], [1.32, 7.04, 8.68], [4.12, 7.03, 8.66], [-0.02, 0.02, 10.71], [-2.81, 2.81, 10.7], [-0.08, 2.84, 10.68], [2.72, 5.65, 10.68], [-1.46, 1.45, 12.63], [-0.04, 8.39, 12.64], [-2.82, 5.59, 12.64], [1.3, 7.05, 12.64], [-1.48, 4.25, 12.64], [1.29, 9.84, 12.64], [-2.83, 2.82, 14.61], [5.56, 5.6, 14.61], [2.71, 5.64, 14.61], [-0.06, 2.85, 14.61], [1.29, 9.84, 16.58], [-2.82, 5.59, 16.58], [-0.04, 8.39, 16.58], [-1.48, 4.25, 16.58], [1.3, 7.05, 16.58], [-1.46, 1.45, 16.59], [5.54, 5.62, 18.55], [2.75, 8.39, 18.55], [-0.07, 2.84, 18.55], [2.72, 5.65, 18.55], [4.12, 7.03, 20.56], [-0.08, 8.43, 20.49], [-2.87, 5.63, 20.48], [1.32, 7.03, 20.57], [-1.46, 4.24, 20.57], [-4.26, 4.24, 20.56], [2.7, 8.43, 22.45], [5.52, 5.62, 22.31], [2.76, 5.64, 22.58], [-0.07, 2.81, 22.59], [-4.25, 4.24, 24.83], [-2.88, 5.64, 24.47], [-0.09, 8.43, 24.52], [-1.5, 4.21, 24.67], [1.32, 7.02, 24.66], [4.11, 7.03, 24.82], [0.57, 8.19, 36.83], [1.7, 5.95, 34.49], [0.58, 8.18, 32.1], [2.19, 5.71, 28.96], [-0.18, 8.02, 28.51], [3.93, 7.07, 36.83], [5.06, 4.83, 34.49], [3.94, 7.06, 32.1], [5.25, 5.24, 29.77], [2.68, 8.37, 26.34], [-0.53, 4.83, 36.83], [0.6, 2.6, 34.49], [-0.52, 4.83, 32.1], [0.17, 2.87, 28.89], [-0.11, 5.6, 26.19], [2.83, 3.72, 36.83], [-1.66, 7.07, 34.49], [2.84, 3.71, 32.1], [-2.65, 6.35, 28.85], [2.72, 2.91, 26.26], [-3.89, 5.95, 36.83], [-2.76, 3.72, 34.49], [-3.88, 5.95, 32.1], [-2.8, 3.42, 29.84], [-5.61, 5.67, 26.33]], "largest_force_eV_per_A": 0.056}, "notes_on_the_results": {"warnings": ["The Fermi level has reached r²SCAN's own conduction band, whose carriers hold it back, so the barriers are less sure. The edges are read just behind the relaxed atoms.", "The joined cell has rearranged, moving an atom of Th in Th by 1.9 Å, and another search could end elsewhere.", "In the joined cell, through much of the slab of Th, some distances between neighbours have changed by about 0.6 Å beyond any strain, so it may no longer have the structure that is named."]}, "run_times": ["structure search with the learned potential PET-MAD and D3 (125 atoms): 285 s on 16 vCPUs (AMD EPYC).", "r²SCAN+rVV10 potentials and edges of a bulk crystal in our DFT code (10 atoms): 10 s on 16 vCPUs (AMD EPYC).", "HSE06 band edges of a bulk crystal in our DFT code (10 atoms): 11 s on 16 vCPUs (AMD EPYC).", "r²SCAN+rVV10 relaxation of a slab in our DFT code, 3 runs (25 to 125 atoms): 70 to 2,745 s each on 16 vCPUs (AMD EPYC, Intel Xeon).", "r²SCAN+rVV10 single point of a slab in our DFT code, 2 runs (25 to 125 atoms): 69 to 1,208 s each on 16 vCPUs (Intel Xeon).", "r²SCAN+rVV10 relaxation of a slab in our DFT code, 3 runs (100 to 125 atoms): 48 to 219 s each on 16 vCPUs (AMD EPYC, Intel Xeon).", "r²SCAN+rVV10 single point of a slab in our DFT code, 3 runs (100 to 125 atoms): 61 to 333 s each on 16 vCPUs (AMD EPYC, Intel Xeon)."]}